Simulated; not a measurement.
{"property": "local vibrational modes of a defect", "host": "hexagonal La₂O₃", "formula": "La2O3", "defect": "Hf on a site of La paired with an interstitial O", "symbol": "Hf_La–O_i", "charge": "-1", "space_group_of_the_host": "P-3m1", "series": ["Local modes of an interstitial O paired with another defect, in hexagonal La₂O₃", "Local modes of Hf_La–O_i in hexagonal La₂O₃, by charge", "Local modes of Hf_La–O_i(-1) across hosts"], "method": "Every value is calculated by DFT, and not measured, in the plane-wave PAW program VASP 6.6.1, and is in the meta-GGA r²SCAN unless it's under another method's name. The cell has 70 sites, on the lattice of r²SCAN in our DFT code, with one mean-value k-point, a cutoff of 500 eV and the PAW files Hf_sv_GW, La_GW and O_GW_new. Its charge has a uniform background, and its forces no correction for that. Each run began with a rough one in PBEsol, from neutral atoms, whose mismatch in charge can set off a BRMIX warning there. The form and spin that it starts from were the lowest at this charge in HSE06, in a search of many sites, shapes and spins in our DFT code, on an earlier build, in which this charge is stable for some Fermi levels. That leaves out states whose carrier spreads into the host's bands. Such a search misses a lower form in about 4% of cases. r²SCAN relaxed that start, and moved the light atom (O#1) by ±0.02 Å along three axes. The other force constants began as the perfect supercell's in r²SCAN, with guessed springs for new bonds. Those that a local mode needs were then calculated, by further moves along it, until at least 95% of it lay along calculated moves. That analysis is by our own code. To compare methods, the screened hybrid HSE06 and the GGAs PBEsol and RPBE were each set to relax the defect in that cell, and to move it there along the highest of those modes, up to three (only the highest of a degenerate set), allowing for a small change in their shape. All keep that one lattice. Each method's own would change its values. There is no dispersion term, spin–orbit coupling, temperature or zero-point expansion of the lattice.", "lab_check": "For modes of heavier atoms, r²SCAN passed a check against 45 measured lines in semiconductors, with none in an oxide. It found no mode for one. Its harmonic values of the rest were 2.0% off on average and 9% at worst, and its changes between defects in one host were 8% off, with the right sign in 269 of the 270 that were over 3%. HSE06 was about 2% off, and PBEsol and RPBE 3 to 4% too low. Over both H and heavier atoms, 45 isotope shifts were 4.6% off. Most of the measured lines were read in abstracts, reviews and tables, and no mode in a gap of the host's bands was among them.", "known_error": "In 95 defects in oxides, nitrides and other crystals with wide gaps, a cell of about twice this size changed local modes by 0.5% on average and 2.6% at most, but for one that relaxed otherwise. A 2×2×2 k-mesh changed those of about 120 defects by 0.2% on average and 3% at most. Harder PAW files at 950 eV changed 115 defects' modes by 0.5% on average and 7% at most. Moving every atom changed three defects' by at most 0.2%. A mode near a band's edge can count as local in one cell and not in another, and one can be missed if it's weakly localised, above all in a gap, or if it lies mostly on a displaced neighbour. Under 1,000 cm⁻¹ HSE06's values, which come from its forces, are now and then rough. ", "definitions": "A local mode here lies outside the perfect crystal's phonon bands (over 1% above their top, or in a gap and 2.5% clear of them), and has at least 30% of its kinetic energy on the light atoms and their neighbours. The defect's other atoms may have modes of their own, which are given apart, and only where they were calculated and lie over 2% above the bands. The point group is that of the atoms within about 3 Å of the defect, to 0.05 Å. Modes that it makes degenerate are given as one, at their mean, since the cell's shape and its k-points can split them, and can lower the point group too. Wavenumbers are harmonic unless they're called anharmonic, and are for each element's commonest isotope. Whether a mode shows in infrared absorption or Raman scattering isn't calculated. A light atom's force constants and own wavenumbers are with every other atom held, along its three principal axes, and aren't lines of a spectrum. Its quartiles are those of the wavenumbers among which its kinetic energy along that axis is shared once all atoms move. Inside the host's bands these are rough, since they rest mostly on the perfect crystal's force constants, and are no sharp lines. A small v is a vacancy.", "notes": ["In the search r²SCAN preferred a somewhat different structure, so in r²SCAN this one may be metastable."], "structure_in_r²SCAN": {"shape": "One Hf lies 0.35 Å from a 7-fold site of La, with 5 O at 1.94 to 2.22 Å. One O lies between the sites, with 1 Hf at 1.94 Å, 7 O at 2.43 to 3.02 Å and 3 La at 2.54 to 2.55 Å. Those two atoms are 1.94 Å apart.", "point_group": "C3, but within 0.15 Å of C3v", "atoms_Å": {"O#1": "0.000 0.000 0.000", "Hf#2": "0.013 -0.017 1.938", "O#3": "0.013 -0.020 -2.430", "La#4": "1.841 -1.102 -1.363", "La#5": "0.014 2.145 -1.369", "La#6": "-1.884 -1.057 -1.355", "O#7": "0.060 -2.792 0.129", "O#8": "-2.447 1.347 0.124", "O#9": "2.418 1.398 0.139", "O#10": "0.022 1.989 2.220", "O#11": "-1.731 -1.010 2.214", "O#12": "1.749 -1.024 2.235", "O#13": "0.008 2.282 -3.945", "O#14": "-4.000 2.299 2.358", "O#15": "1.975 -1.187 -4.011", "O#16": "-1.994 -1.145 -3.939"}, "largest_force_left_eV/Å": 0.006}, "electrons_in_r²SCAN": {"net_spin_μB": 0, "least_gap_within_one_spin_at_the_k_point_eV": 4.09, "energies_of_other_net_spins_above_it_unrelaxed_eV": {"2 μB": 4.16}}, "top_of_the_host's_phonon_bands_in_r²SCAN": "552 cm⁻¹, from the force constants of a perfect cell of 120 sites. Those lack the long-range field of the longest longitudinal optical waves, which may lie higher, or in a gap. Without that field a gap among the optical bands can also close, and a mode in it then isn't listed.", "local_modes": [{"r²SCAN_wavenumber_cm⁻¹": 746, "degeneracy": 1, "lies": "35% above the host's phonon bands", "motion": "O#1 moves to and fro between Hf#2 and O#3, lengthening one distance as it shortens the other: an asymmetric stretch.", "shares_of_its_kinetic_energy": {"O#1": 0.67, "O#3": 0.11, "O#10": 0.05, "O#11": 0.05, "O#12": 0.05}, "moves_for_a_longest_of_1": {"O#1": "0.00 -0.01 1.00", "O#3": "0.00 0.00 -0.40", "O#10": "0.00 -0.28 -0.02", "O#11": "0.24 0.14 -0.03", "O#12": "-0.24 0.14 -0.02"}, "changes_of_bonds_with_those_moves": {"O#1–Hf#2": -1.05, "O#1–O#3": 1.4, "O#1–La#4": 0.53, "O#1–La#5": 0.54, "O#1–La#6": 0.53, "O#1–O#10": -0.95, "O#1–O#11": -0.95, "O#1–O#12": -0.94}, "direction_of_O#1's_move": "0° from the c axis", "isotopes_in_r²SCAN": [{"change": "¹⁸O in place of ¹⁶O at O#1", "wavenumber_cm⁻¹": 719, "shift_cm⁻¹": -27.3}], "by_method_cm⁻¹": {"r²SCAN": 746, "HSE06": 751, "PBEsol": 723, "RPBE": 729}, "methods'_range_as_%_of_their_mean": 3.8}, {"r²SCAN_wavenumber_cm⁻¹": 630, "degeneracy": 1, "lies": "14% above the host's phonon bands", "motion": "It's mostly a motion of other atoms, with under a tenth of its kinetic energy on O#1.", "shares_of_its_kinetic_energy": {"O#3": 0.28, "O#11": 0.19, "O#10": 0.18, "O#12": 0.18, "O#1": 0.02}, "moves_for_a_longest_of_1": {"O#1": "0.00 0.00 0.29", "O#3": "-0.02 0.01 -1.00", "O#7": "0.00 -0.14 0.02", "O#8": "-0.11 0.06 0.03", "O#9": "0.12 0.07 0.02", "O#10": "0.00 0.81 0.12", "O#11": "-0.71 -0.41 0.12", "O#12": "0.68 -0.40 0.11", "O#13": "0.01 -0.17 -0.08", "O#15": "-0.15 0.09 -0.06", "O#16": "0.16 0.08 -0.07"}, "changes_of_bonds_with_those_moves": {"O#1–Hf#2": -0.33, "O#1–O#3": 1.29, "O#1–La#4": 0.14, "O#1–La#5": 0.13, "O#1–La#6": 0.13, "O#1–O#7": 0.13, "O#1–O#8": 0.11, "O#1–O#9": 0.13, "O#1–O#10": 0.41, "O#1–O#11": 0.42, "O#1–O#12": 0.4}, "isotopes_in_r²SCAN": [{"change": "¹⁸O in place of ¹⁶O at O#1", "wavenumber_cm⁻¹": 629, "shift_cm⁻¹": -1.0}], "by_method_cm⁻¹": {"r²SCAN": 630, "HSE06": 632, "PBEsol": 609, "RPBE": 614}, "methods'_range_as_%_of_their_mean": 3.7}, {"r²SCAN_wavenumber_cm⁻¹": 560, "degeneracy": 2, "split_in_this_cell_into_cm⁻¹": [562, 557], "lies": "1% above the host's phonon bands, but so near them that the longest longitudinal optical waves, which the cell lacks, may reach it", "motion": "It's mostly a motion of other atoms, with under a tenth of its kinetic energy on O#1.", "shares_of_its_kinetic_energy": {"O#11": 0.21, "O#12": 0.19, "O#10": 0.18, "Hf#2": 0.05, "O#14": 0.05}, "by_method_cm⁻¹": {"r²SCAN": 562, "HSE06": 562, "PBEsol": 542, "RPBE": 548}, "methods'_range_as_%_of_their_mean": 3.7}, {"r²SCAN_wavenumber_cm⁻¹": 560, "degeneracy": 1, "lies": "1% above the host's phonon bands, but so near them that the longest longitudinal optical waves, which the cell lacks, may reach it", "motion": "It mainly stretches Hf#2–O#1.", "shares_of_its_kinetic_energy": {"O#3": 0.22, "O#1": 0.13, "O#10": 0.09, "O#15": 0.08, "O#16": 0.08, "O#13": 0.07, "O#12": 0.07}, "moves_for_a_longest_of_1": {"O#1": "-0.02 0.01 -0.77", "Hf#2": "0.02 0.02 0.07", "O#3": "-0.05 0.01 -1.00", "O#7": "-0.04 0.10 -0.10", "O#8": "0.09 -0.09 -0.11", "O#9": "-0.07 -0.05 -0.15", "O#10": "-0.02 -0.63 0.01", "O#11": "0.23 0.13 0.04", "O#12": "-0.48 0.24 0.01", "O#13": "0.01 -0.58 0.01", "O#14": "0.01 -0.05 0.08", "O#15": "-0.49 0.37 0.01", "O#16": "0.52 0.29 0.02"}, "changes_of_bonds_with_those_moves": {"O#1–Hf#2": 0.84, "O#1–O#3": 0.23, "O#1–La#4": -0.37, "O#1–La#5": -0.41, "O#1–La#6": -0.4, "O#1–O#8": -0.11, "O#1–O#10": 0.16, "O#1–O#11": 0.42, "O#1–O#12": 0.24}, "isotopes_in_r²SCAN": [{"change": "¹⁸O in place of ¹⁶O at O#1", "no_value": "It then mixes with other modes, or no longer counts as local."}, {"change": "¹⁸O in place of ¹⁶O at O#3", "no_value": "It then mixes with other modes, or no longer counts as local."}]}], "light_atoms_in_r²SCAN": [{"atom": "O#1", "neighbours_Å": {"Hf#2": 1.938, "O#3": 2.43, "La#4": 2.542, "La#5": 2.545, "La#6": 2.55, "O#7": 2.795, "O#8": 2.796, "O#9": 2.797, "O#10": 2.981, "O#11": 2.986, "O#12": 3.017}, "principal_axes": [{"axis": "0.00 -0.01 1.00", "force_constant_eV/Å²": 26.4, "own_wavenumber_cm⁻¹": 669, "quartiles_cm⁻¹": [560, 750, 750]}, {"axis": "0.80 -0.59 -0.01", "force_constant_eV/Å²": 5.07, "own_wavenumber_cm⁻¹": 294, "quartiles_cm⁻¹": [190, 250, 380]}, {"axis": "0.59 0.80 0.00", "force_constant_eV/Å²": 5.06, "own_wavenumber_cm⁻¹": 293, "quartiles_cm⁻¹": [170, 250, 370]}]}], "bonds_by_method_Å": {"O#1–Hf#2": {"r²SCAN": 1.938, "HSE06": 1.932, "PBEsol": 1.945, "RPBE": 1.949}}, "host_crystal": {"primitive_cell_Å": ["3.9352 0.0000 0.0000", "-1.9676 3.4080 0.0000", "0.0000 0.0000 6.1270"], "supercell_matrices": {"70 sites": [[2, -1, 0], [-1, -3, -1], [1, 3, -1]]}}, "run_times": ["r²SCAN relaxation, force constants and local modes, in VASP, in the small cell (71 atoms): 10,601 s on 16 vCPUs (Intel Xeon).", "HSE06 relaxation and displacements, in VASP, in the small cell (71 atoms): 7,386 s on 32 vCPUs (Intel Xeon).", "PBEsol relaxation and displacements, in VASP, in the small cell (71 atoms): 2,799 s on 16 vCPUs (Intel Xeon).", "RPBE relaxation and displacements, in VASP, in the small cell (71 atoms): 2,040 s on 16 vCPUs (AMD EPYC).", "r²SCAN single point at another spin, in VASP, in the small cell (71 atoms): 1,044 s on 16 vCPUs (AMD EPYC)."]}